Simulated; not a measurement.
{"formula": "Fr2GeP2", "space_group": "Ibam", "property": "band gap", "method": {"name": "HSE06, without phonons or spin–orbit coupling, but for the values that name the coupling", "program": "dft", "known_error": "In our tests on 150 semiconductors to which it gave 1 to 4 eV, HSE06 missed the measured gap by 0.3 eV on average, and was up to about 1 eV too narrow in ionic ones."}, "notes": ["HSE06's band edges were sought on its k-mesh, at points where the ground state's bands lie at or near their edges, and where its own levels pointed to a narrower gap. So a place that symmetry doesn't fix is usually taken from those bands, and is only rough.", "The change that spin–orbit coupling makes to the gap is from HSE06 made self-consistent with it.", "Coordinates of k are in the reciprocal axes of the conventional cell.", "The remaining notes are on the crystal's structure and ground state.", "Nearly all the compounds of Fr from which the hull is built are copies of like elements' compounds, so a missing competing phase is likelier than usual."], "values": {"band_gap_eV": 1.75, "gap_type": "indirect", "valence_top_at": "zone-boundary point k = (0, 1, 0)", "conduction_bottom_at": "near k = (0.36, 0, 0.36)", "least_direct_gap_eV": 2.19, "least_direct_gap_at": "Γ", "band_gap_with_spin_orbit_eV": 1.75, "least_direct_gap_with_spin_orbit_eV": 2.18}, "structure": {"cell": {"a": 7.554, "b": 14.504, "c": 6.4}, "sites": [["Fr", "8j", 0.1659, 0.3503, 0], ["Ge", "4a", 0, 0, 0.25], ["P", "8j", 0.1566, 0.0879, 0]], "relaxed_in": "r²SCAN+rVV10", "starting_structure": "a guess, made by putting other elements into another crystal's structure, with its cell estimated from like compounds, by learned potentials and a fit to DFT's volumes"}, "ground_state": {"method": "r²SCAN+rVV10", "program": "dft", "energy_above_hull_meV_per_atom": 0, "band_gap_eV": 1.27, "band_gap_with_spin_orbit_eV": 1.28, "magnetic_order": "none"}, "run_times": {"this_property": ["HSE06 single point with band energies (10 atoms, 48 k-points, bands at 5 k-points): 20 s on 32 vCPUs (Intel Xeon).", "HSE06 single point with band energies (10 atoms, 16 k-points, bands at 1 k-point): 19 s on 16 vCPUs (Intel Xeon).", "HSE06+SOC single point with band energies (10 atoms, 16 k-points, bands at 1 k-point): 9.2 min on 32 vCPUs (Intel Xeon).", "Together these used 5.2 vCPU-hours."]}}